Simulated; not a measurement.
{"property": "nucleation of a metal on a surface: a small cluster, flat against heaped", "metal": "Ir", "atoms": 5, "substrate": "bare α-Al₂O₃(0001)", "series": ["Ir clusters on bare α-Al₂O₃(0001), by the number of atoms", "Clusters of 5 atoms on bare α-Al₂O₃(0001), by the metal", "Clusters of 5 Ir atoms, by the substrate"], "slab": "The slab was cut from the bulk crystal, with 4 Al–O₃–Al layers, of which the lowest is held. Its back is bare and relaxed. Its cell has 140 atoms.", "method": "Plane-wave PAW DFT, with a dipole correction, a 2×2 k-mesh and 0.03 eV of Gaussian smearing, from which the energies are extrapolated to none. r²SCAN+rVV10 (cutoff 570 eV) chose the structures. PBEsol (510 eV) and rev-vdW-DF2 (510 eV) relaxed those again wherever they give a value, with no wider search. All are on r²SCAN+rVV10's lattice. In the DFT code each final energy had a search for lower electronic states with collinear spins, which doesn't try every magnetic order. There is no spin–orbit, zero-point or thermal term, and no vibrations were calculated. The free atom is in each method's lowest state, which needn't be the real atom's.", "search": "The learned potentials PET-MAD-S v1.6.0 and PET-OMat-S v1.0.0 (with D3) and a third one relaxed 470 random, grown and altered starts, and any that split or came within 4.3 Å of its periodic image was dropped. r²SCAN+rVV10 at 450 eV on a 1×1 k-mesh shifted off Γ began to relax 21 of their low structures, and went on with 8, of which 3 had the full settings. A potential also chose some of the relaxations' steps, but every structure here ends on DFT's own forces (at most 0.06 eV/Å, or 0.08 in the other relaxed methods).", "definitions": "A cluster is heaped if an atom sits on top of others, or stands over 1.2 Å above one and clearly further from the slab, so an upright one counts. Any other is called flat, and can be tilted, puckered or even three-dimensional. Either may be a saddle. One under which a bond of the slab has parted counts apart, as reacted. Reactions, alloying and defects weren't searched for. But for their difference, the energies are of the lower of flat and heaped, and a positive binding is a gain.", "known_errors": "This method missed our own marks against measurements. In r²SCAN+rVV10, dimers' binding on metals had a median error of 47% (0.09 eV; always guessing the measured median gives 34%), too strong in 6 of 14, with the right sign in 10 of 11 changes over 0.1 eV. Lone atoms' binding, nearly all on metals, had a median error of 26% (0.53 eV; always guessing the measured median gives 15%), too strong in 21 of 26, with the right sign in 48 of 62 changes over 0.1 eV. Whether the flat cluster of six is the lower gave the observed wetting in 50 of 59 pairs, and wrongly said 'wets' in 9 and 'does not wet' in 0, while guessing that metals alone are wetted gets 50. No nitride, silica or passivated face was among these. A search of twice the effort from another seed, on 25 random pairs of this sort, ended over 0.1 eV lower for 8 of 129 structures and as much higher for 1 (by at most 1.2 eV, or 11% of that one's binding against free atoms). It found 6 forms that the first hadn't, and missed 3. With a denser mesh (and a metal one layer thicker) or a wider sheet, the binding per atom of 12 clusters of four against free atoms moved by at most 0.09 eV (2%). Heaped less flat moved by at most 0.11 eV (10% of its mean size), but for one case whose new search missed the lowest heap, by 2.0 eV.", "doubts": ["Some of these results are doubtful; see the notes after them."], "note": "Its flat form's atoms differ in height by 1.3 Å, so that form isn't a level layer.", "energies_eV": {"heaped less flat, for the whole cluster (positive if flat is lower)": {"r²SCAN+rVV10": -0.21, "PBEsol": -0.16, "rev-vdW-DF2": -0.13}, "binding per atom, against lone adatoms": {"r²SCAN+rVV10": 2.58, "PBEsol": 2.92, "rev-vdW-DF2": 2.65}, "binding of the last atom, against a lone adatom": {"r²SCAN+rVV10": 3.3, "PBEsol": 3.49, "rev-vdW-DF2": 3.24}, "energy per atom over the bulk metal": {"r²SCAN+rVV10": 2.8, "PBEsol": 2.94, "rev-vdW-DF2": 2.72}, "binding per atom, against free atoms": {"r²SCAN+rVV10": 4.78, "PBEsol": 5.44, "rev-vdW-DF2": 4.99}, "binding against two clusters, of 3 and 2 atoms": {"r²SCAN+rVV10": 3.57, "PBEsol": 4.09, "rev-vdW-DF2": 3.61}}, "agreement_on_the_sign": {"heaped less flat, for the whole cluster (positive if flat is lower)": "all 3 methods agree", "binding per atom, against lone adatoms": "all 3 methods agree"}, "structures_in_r²SCAN+rVV10": {"surface_cell_ang": [[12.58, 0.0], [-6.29, 10.89]], "flat": {"shape": "three-dimensional", "raised_atoms": 0, "distances_between_neighbours_ang": [2.37, 2.39, 2.4, 2.42, 2.49, 2.53, 3.21, 3.26], "each_atom's_nearest_in_the_slab_ang": ["Al 2.48", "O 2.16, O 2.19, O 2.38", "Al 2.93, O 3.04", "Al 2.47", "O 2.12, O 2.16"], "heights_over_the_clean_slab's_highest_atom_but_H_ang": [2.77, 1.5, 2.63, 2.81, 1.47], "largest_move_of_a_slab_atom_but_H_ang": 0.49, "bader_charge_e": -0.61, "atoms'_Hirshfeld_moments_muB": [0.9, 0.9, 0.4, -0.5, 0.9], "moment_of_the_cell_muB": 3.0, "highest_filled_and_lowest_empty_level_on_the_mesh_from_the_vacuum_eV": [-5.0, -4.3], "binding_within_the_cluster_lifted_off_and_frozen_eV": 16.79, "binding_of_that_frozen_cluster_to_the_slab_eV": 6.91, "distance_to_its_periodic_image_ang": 8.8, "atoms_from_its_middle_ang": ["Ir 0.19 1.32 0.54", "Ir 1.82 0.13 -0.73", "Ir -1.10 -0.80 0.39", "Ir 1.06 -1.76 0.57", "Ir -1.97 1.11 -0.77"], "nearest_slab_atoms_ang": ["O -0.81 1.12 -2.54", "O -3.36 0.64 -2.36", "O 1.09 -0.90 -2.49", "O 1.95 1.54 -2.41", "O 3.55 -0.45 -2.27", "Al 1.27 -2.57 -1.75", "Al 0.42 2.20 -1.77", "O -2.46 3.04 -2.34", "Al -3.05 -1.03 -1.78", "Al 2.20 0.06 -3.70", "Al -2.23 1.62 -3.71", "O -1.58 -1.55 -2.51", "Al -0.46 -0.48 -3.36"]}, "heaped": {"shape": "three-dimensional", "raised_atoms": 1, "distances_between_neighbours_ang": [2.35, 2.35, 2.38, 2.38, 2.47, 2.5, 3.27], "each_atom's_nearest_in_the_slab_ang": ["O 2.12, O 2.12", "Al 2.49", "Al 2.54", "O 2.24, O 2.29", "Al 3.58"], "heights_over_the_clean_slab's_highest_atom_but_H_ang": [1.41, 2.71, 2.87, 1.72, 3.5], "largest_move_of_a_slab_atom_but_H_ang": 0.55, "bader_charge_e": -0.44, "atoms'_Hirshfeld_moments_muB": [0.3, 1.0, 1.1, 1.1, 1.3], "moment_of_the_cell_muB": 5.0, "highest_filled_and_lowest_empty_level_on_the_mesh_from_the_vacuum_eV": [-4.61, -3.99], "binding_within_the_cluster_lifted_off_and_frozen_eV": 17.22, "binding_of_that_frozen_cluster_to_the_slab_eV": 6.69, "distance_to_its_periodic_image_ang": 9.4, "atoms_from_its_middle_ang": ["Ir -0.17 -1.61 -1.03", "Ir -1.26 1.42 0.27", "Ir 1.49 -0.51 0.43", "Ir 0.87 1.47 -0.72", "Ir -0.93 -0.77 1.06"], "nearest_slab_atoms_ang": ["O -1.36 -2.28 -2.65", "O 1.13 -1.84 -2.70", "O 0.33 2.72 -2.50", "O 2.11 0.82 -2.53", "O -0.56 0.11 -2.78", "Al -2.03 0.74 -2.00", "Al 2.41 -0.84 -1.91", "Al -1.06 -3.90 -2.03", "Al 0.63 1.21 -3.54", "Al -0.25 -1.32 -3.96", "O -2.30 2.35 -2.61", "O 0.43 -4.50 -2.64", "Al 1.54 3.91 -3.00"]}}, "lone_adatom": {"binding_against_the_free_atom_eV": {"r²SCAN+rVV10": 2.21, "PBEsol": 2.52, "rev-vdW-DF2": 2.34}, "in_r²SCAN+rVV10": {"each_atom's_nearest_in_the_slab_ang": ["O 1.99"], "heights_over_the_clean_slab's_highest_atom_but_H_ang": [1.67], "largest_move_of_a_slab_atom_but_H_ang": 0.46, "bader_charge_e": -0.22, "atoms'_Hirshfeld_moments_muB": [0.9], "moment_of_the_cell_muB": 1.0, "highest_filled_and_lowest_empty_level_on_the_mesh_from_the_vacuum_eV": [-4.8, -3.17]}}, "free_atom's_unpaired_electrons": {"r²SCAN+rVV10": 3.0, "PBEsol": 3.0, "rev-vdW-DF2": 3.0, "HSE06+D3(BJ)": 3.0}, "bulk_metal_cohesive_energy_eV": {"r²SCAN+rVV10": 7.58, "PBEsol": 8.38, "rev-vdW-DF2": 7.71}, "clean_slab_in_r²SCAN+rVV10": {"band_edges_from_the_vacuum_on_a_3x3_mesh_through_Gamma_eV": [-6.64, -1.28]}, "other_runs": "Those of the lone adatom, the clean slab and the other references are in this pair's record of two atoms, and each smaller cluster's in its own.", "notes_on_the_results": {"doubts": ["The program questioned the state or energy of the heaped cluster of 4 in HSE06+D3(BJ) (unconfirmed_state) and the flat cluster in r²SCAN+rVV10 (unconfirmed_state)."]}, "run_times": ["relaxations with a learned potential, and not DFT, 5 runs (145 atoms): 2 to 27 s each on one shared H100.", "search for a cluster's structures on the learned potential PET-MAD-S v1.6.0 (145 atoms): 1,272 s on 8 vCPUs (AMD EPYC).", "search for a cluster's structures on the learned potential PET-OMat-S v1.0.0 (145 atoms): 591 s on 8 vCPUs (Intel Xeon).", "r²SCAN+rVV10 points of a first look at a cluster, in the DFT code, 7 runs (145 atoms): 189 to 354 s each on 8 vCPUs (AMD EPYC, Intel Xeon).", "r²SCAN+rVV10 points of a first look at a cluster (first steps chosen on PET-MAD-S v1.6.0, corrected to them), in the DFT code, 6 runs (145 atoms): 264 to 481 s each on 8 vCPUs (AMD EPYC, Intel Xeon).", "r²SCAN+rVV10 points of a first look at a cluster (first steps chosen on PET-OMat-S v1.0.0, corrected to them), in the DFT code, 8 runs (145 atoms): 175 to 463 s each on 8 vCPUs (AMD EPYC, Intel Xeon).", "r²SCAN+rVV10 points that relax a cluster (first steps chosen on PET-MAD-S v1.6.0, corrected to them), in the DFT code, 2 runs (145 atoms): 210 to 411 s each on 8 vCPUs (AMD EPYC, Intel Xeon).", "r²SCAN+rVV10 points that relax a cluster, in the DFT code, 5 runs (145 atoms): 137 to 492 s each on 8 vCPUs (AMD EPYC, Intel Xeon).", "r²SCAN+rVV10 points that relax a cluster (first steps chosen on PET-OMat-S v1.0.0, corrected to them), in the DFT code (145 atoms): 590 s on 8 vCPUs (Intel Xeon).", "r²SCAN+rVV10 points that relax a cluster, with the search for lower states (first steps chosen on PET-MAD-S v1.6.0, corrected to them), in the DFT code (145 atoms): 2,380 s on 16 vCPUs (AMD EPYC).", "r²SCAN+rVV10 points that relax a cluster, with the search for lower states, in the DFT code (145 atoms): 1,373 s on 16 vCPUs (AMD EPYC).", "r²SCAN+rVV10 points that relax a cluster, with the search for lower states (first steps chosen on PET-OMat-S v1.0.0, corrected to them), in the DFT code (145 atoms): 1,570 s on 16 vCPUs (AMD EPYC).", "PBEsol points that relax a cluster, with the search for lower states (first steps chosen on PET-MAD-S v1.6.0, corrected to them), in the DFT code (145 atoms): 488 s on 16 vCPUs (AMD EPYC).", "rev-vdW-DF2 points that relax a cluster, with the search for lower states (first steps chosen on PET-MAD-S v1.6.0, corrected to them), in the DFT code (145 atoms): 399 s on 16 vCPUs (AMD EPYC).", "r²SCAN+rVV10 single points of a cluster lifted off its slab, with the search for lower states, in the DFT code, 2 runs (5 atoms): 457 to 491 s each on 8 vCPUs (AMD EPYC).", "PBEsol points that relax a cluster, with the search for lower states, in the DFT code (145 atoms): 1,314 s on 16 vCPUs (Intel Xeon).", "rev-vdW-DF2 points that relax a cluster, with the search for lower states, in the DFT code (145 atoms): 461 s on 16 vCPUs (AMD EPYC)."]}